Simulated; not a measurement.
{"formula": "Pd12Al3Bi", "space_group": "P4/mmm", "property": "Bader charges", "method": {"name": "r²SCAN, with Bader's analysis of the density", "program": "our DFT code", "known_error": "In our tests on over 100 crystals, our DFT code's and VASP's mean charges of an element differed by 0.01 e in the median, and by about 0.3 e at most, in perchlorates, where our DFT code's match a calculation with all the electrons."}, "notes": ["Sites are numbered by element in the order of the structure's list, and are given only where an element's atoms differ by 0.05 e or more.", "A Bader charge is not an oxidation state: in a salt it's usually smaller, and in an alloy it also counts how the atoms share the space.", "Our own script averages the atoms' charges, and gives any maximum of the density on a bond between two like atoms of a non-metal or metalloid to those atoms.", "Electrons between the atoms, as in an electride, count as an atom's unless the density has a maximum there.", "The values leave out spin–orbit coupling."], "values": {"mean_charges_e": {"Pd": -0.49, "Al": 1.72, "Bi": 0.71}, "charges_of_unlike_sites_e": {"Pd1": -0.48, "Pd2": -0.28, "Pd3": -0.47, "Pd4": -0.64, "Pd5": -0.4}, "mean_basin_volumes_Å3": {"Pd": 16.9, "Al": 7.4, "Bi": 18.2}}, "structure": {"cell": {"a": 3.947, "c": 15.589}, "sites": [["Pd", "1a", 0, 0, 0], ["Pd", "1b", 0, 0, 0.5], ["Pd", "2g", 0, 0, 0.2422], ["Pd", "4i", 0, 0.5, 0.1206], ["Pd", "4i", 0, 0.5, 0.3618], ["Al", "1c", 0.5, 0.5, 0], ["Al", "2h", 0.5, 0.5, 0.2385], ["Bi", "1d", 0.5, 0.5, 0.5]], "relaxed_in": "r²SCAN", "starting_structure": "a guess, made by putting other elements into a known structure and scaling its cell"}, "ground_state": {"method": "r²SCAN", "program": "our DFT code", "energy_above_hull_meV_per_atom": 34, "magnetic_order": "none"}, "run_times": {"this_property": ["Our DFT code, r²SCAN single point with Bader charges (16 atoms, 864 k-points): 29 s on 16 vCPUs (Intel Xeon)."]}}